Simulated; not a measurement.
{"subject": "Diffusion of Cu as an interstitial along the Σ11 (113)[1-10] symmetric tilt boundary of TiN (rock salt)", "series": ["Interstitials diffusing along the Σ11 (113)[1-10] symmetric tilt boundary of TiN (rock salt), in which the moving element changes", "Diffusion of Cu as an interstitial along grain boundaries of TiN (rock salt), in which the boundary changes"], "method": "Plane-wave PAW r²SCAN, at a cutoff of 510 eV, with no spin–orbit coupling, zero-point energy, tunnelling or entropy. The periodic cell has 200 sites and one defect, 9.0 Å from its images. Its size is fixed, as are the atoms at its second boundary, 13.8 Å away. The perfect crystal's cell has 128 sites, and meshes that are about as dense. The perfect crystal's lowest form was also relaxed in r²SCAN in a cell of 432 sites. That changes its lowest energy by -0.12 eV in r²SCAN, and the segregation energies count from there. PBEsol and RPBE take r²SCAN's change. The perfect crystal's barriers are still the smaller cell's. A learned potential proposed the defect's forms and the hops between them, some of several atoms at once, within about 4.5 Å of the boundary. An optimiser of ours then relaxed on r²SCAN's forces the forms that might be lowest, and the forms and saddles of the lowest routes, aiming at 0.03 eV/Å, on 6 k-points and with a Gaussian smearing of 0.25 eV. Those runs had no spin. Hops in which atoms pass from site to site in a ring round the cell were left out. Each relaxed hop was traced from end to end, in steps that move no atom by more than about 1 Å, so a short one may have no points but its ends and its top. No frequencies were calculated. Each energy is a single point on 27 k-points, with a search for lower electronic states, extrapolated from a smearing of 0.15 eV. There the program solves a few k-points and interpolates to the rest, and the search's trials take a coarser mesh. The other methods are such single points on r²SCAN's deciding structures, on 27 k-points, scaled to their own volume of TiN: PBEsol (480 eV, lengths × 0.9931) and RPBE (480 eV, lengths × 1.01). Lengths, charges and moments are r²SCAN's. A route is a chain of hops that carries Cu on without end, at least partly along the named direction, and its migration barrier is its highest point over that defect's lowest form. Each migration barrier counts from the lowest state in its own cell, so where the boundary binds the mover it can have a higher one than the crystal and still carry more.", "known_errors": "In random cases without a gap, a second search, twice as hard and on another potential, changed the easiest direction's value by 0.03 eV on average (2% of the mean value), and by over 0.1 eV in 4 of 32, and the other direction's by 0.02 eV on average (1% of the mean value), and by over 0.1 eV in 3 of 32. In tests, mostly of metals' grain boundaries, a new search in a cell of about twice the area changed the easiest direction's value by 0.15 eV on average (8% of the mean value), and by over 0.1 eV in 7 of 12, and the other direction's by 0.13 eV on average (6% of the mean value), and by over 0.1 eV in 3 of 11. One ordered boundary or interface at 0 K isn't a real one, which is more disordered and has many routes. ", "lab_check": "Too few measurements could be compared to pass or fail our migration barriers in conducting compounds. The mean error of r²SCAN was 1.56 eV for 3 loosely measured activation energies of guests in films of TiN (205% of their size, with all of ours too high). Such measurements disagree widely, and a film may have open gaps between its grains.", "clean_boundary": {"method": "r²SCAN", "crystal": "rock salt", "sigma": 11, "disorientation_deg": 50.48, "energy_J_m2": 2.696, "excess_volume_A": 1.03, "roomiest_hole_radius_A": 2.31, "roomiest_hole_radius_in_the_bulk_A": 1.83, "repeat_in_coincidence_cells": 1, "found_by": "A search of 621 trials on interatomic potentials, ranked by the learned PET-MAD, varied the grains' slide, the boundary's number of atoms and its repeat, at the crystal's composition. r²SCAN relaxed the lowest candidates, and this is the lowest of those that ended soundly, or the simplest that ties with it."}, "doubts": ["Some of these results are doubtful; see the notes after them."], "in_the_perfect_crystal": [{"defect": "Cu as an interstitial", "searched": {"PET-MAD": {"starts": 18, "forms": 1, "paths": 4}, "r²SCAN": {"forms": 1, "paths": 1}}, "forms": [{"form": "A", "Cu": {"neighbours_A": {"N": [1.92, 1.92, 1.92, 1.92], "Ti": [2.2, 2.2, 2.2, 2.2]}, "next_atom_beyond_those_A": 3.54, "Voronoi_volume_A3": 7.3, "Bader_charge_e": 0.48}, "over_the_lowest_form_eV": {"r²SCAN": 0.0}}], "main_hops": [{"hop": 1, "between_forms": ["A", "A"], "atoms_that_move_A": [["Cu", 2.12]], "Cu_at_the_top": {"neighbours_A": {"N": [1.77, 1.77], "Ti": [2.09, 2.09]}, "next_atom_beyond_those_A": 2.59, "Voronoi_volume_A3": 8.4, "Bader_charge_e": 0.37}, "top_over_its_two_ends_eV": {"r²SCAN": [1.21, 1.21]}, "top_over_the_lowest_form_eV": {"r²SCAN": 1.21}}], "lowest_route_in_any_direction": {"hops_in_a_repeat": 2, "repeat_A": 3.0, "highest_hop": 1, "migration_barrier_eV": {"r²SCAN": 1.21, "PBEsol": 1.27, "RPBE": 1.08}}}], "at_the_boundary": [{"defect": "Cu as an interstitial", "searched": {"PET-MAD": {"starts": 82, "forms": 17, "paths": 107}, "r²SCAN": {"forms": 5, "paths": 5, "further_tops_looked_at": 5}}, "forms": [{"form": "A", "Cu": {"height_A": 0.35, "neighbours_A": {"N": [1.94, 2.14, 2.14]}, "next_atom_beyond_those_A": 2.63, "Voronoi_volume_A3": 13.7, "Bader_charge_e": -0.08}, "over_the_lowest_form_eV": {"r²SCAN": 0.0}}, {"form": "B", "Cu": {"height_A": 0.35, "neighbours_A": {"N": [1.97, 2.11, 2.14]}, "next_atom_beyond_those_A": 2.68, "Voronoi_volume_A3": 13.8, "Bader_charge_e": -0.01}, "atoms_between_sites": ["Cu", "Ti"], "host_atoms_well_off_their_sites": 1, "over_the_lowest_form_eV": {"r²SCAN": 2.2}}, {"form": "C", "Cu": {"height_A": 0.99, "neighbours_A": {"N": [1.82, 1.82]}, "next_atom_beyond_those_A": 2.31, "Voronoi_volume_A3": 11.5, "Bader_charge_e": 0.36}, "atoms_between_sites": ["Cu", "Ti"], "host_atoms_well_off_their_sites": 1, "over_the_lowest_form_eV": {"r²SCAN": 2.44}}, {"form": "D", "Cu": {"height_A": 1.29, "neighbours_A": {"N": [1.99, 2.02, 2.18, 2.29, 2.41]}, "next_atom_beyond_those_A": 2.8, "Voronoi_volume_A3": 11.7, "Bader_charge_e": 0.68}, "antisites": ["Cu on Ti"], "atoms_between_sites": ["Ti"], "host_atoms_well_off_their_sites": 1, "over_the_lowest_form_eV": {"r²SCAN": 2.49}}], "main_hops": [{"hop": 1, "between_forms": ["A", "A"], "atoms_that_move_A": [["Cu", 2.99]], "Cu_at_the_top": {"height_A": 0.01, "neighbours_A": {"N": [1.99, 2.06]}, "next_atom_beyond_those_A": 2.37, "Voronoi_volume_A3": 13.8, "Bader_charge_e": 0.19}, "top_over_its_two_ends_eV": {"r²SCAN": [0.83, 0.83]}, "top_over_the_lowest_form_eV": {"r²SCAN": 0.83}}, {"hop": 2, "between_forms": ["A", "C"], "atoms_that_move_A": [["Ti", 1.77], ["Cu", 1.63]], "Cu_at_the_top": {"height_A": 0.99, "neighbours_A": {"N": [1.82, 1.82]}, "next_atom_beyond_those_A": 2.31, "Voronoi_volume_A3": 11.5, "Bader_charge_e": 0.36}, "top": "Its higher end, as no barrier was found between the two.", "top_over_its_two_ends_eV": {"r²SCAN": [2.44, 0.0]}, "top_over_the_lowest_form_eV": {"r²SCAN": 2.44}}, {"hop": 3, "between_forms": ["A", "B"], "atoms_that_move_A": [["Ti", 2.91]], "Ti_at_the_top": {"height_A": 0.32, "neighbours_A": {"N": [1.94, 2.02]}, "next_atom_beyond_those_A": 2.54, "Voronoi_volume_A3": 13.5, "Bader_charge_e": 1.27}, "top_over_its_two_ends_eV": {"r²SCAN": [2.56, 0.36]}, "top_over_the_lowest_form_eV": {"r²SCAN": 2.56}}, {"hop": 4, "between_forms": ["B", "D"], "atoms_that_move_A": [["Cu", 3.04]], "Cu_at_the_top": {"height_A": 0.23, "neighbours_A": {"N": [1.95, 2.06]}, "next_atom_beyond_those_A": 2.63, "Voronoi_volume_A3": 14.3, "Bader_charge_e": 0.35}, "top_over_its_two_ends_eV": {"r²SCAN": [0.67, 0.38]}, "top_over_the_lowest_form_eV": {"r²SCAN": 2.87}}, {"hop": 5, "between_forms": ["D", "C"], "atoms_that_move_A": [["Ti", 1.7], ["Cu", 0.98]], "Cu_at_the_top": {"height_A": 1.23, "neighbours_A": {"N": [1.93, 1.93, 2.12]}, "next_atom_beyond_those_A": 2.58, "Voronoi_volume_A3": 11.2, "Bader_charge_e": 0.56}, "top_over_its_two_ends_eV": {"r²SCAN": [0.51, 0.57]}, "top_over_the_lowest_form_eV": {"r²SCAN": 3.0}}], "lowest_route_along_[1-10]": {"hops_in_a_repeat": 1, "repeat_A": {"[1-10]": 2.99, "[33-2]": 0.0}, "highest_hop": 1, "migration_barrier_eV": {"r²SCAN": 0.83, "PBEsol": 0.68, "RPBE": 0.66}}, "lowest_route_along_[33-2]": {"hops_in_a_repeat": 4, "repeat_A": {"[1-10]": 1.5, "[33-2]": 4.96}, "highest_hop": 5, "migration_barrier_eV": {"r²SCAN": 3.0, "PBEsol": 2.89, "RPBE": 2.74}}}], "result": {"in the perfect crystal": {"migration_barrier_eV": {"r²SCAN": 1.21, "PBEsol": 1.27, "RPBE": 1.08}}, "along [1-10]": {"migration_barrier_eV": {"r²SCAN": 0.83, "PBEsol": 0.68, "RPBE": 0.66}}, "along [33-2]": {"migration_barrier_eV": {"r²SCAN": 3.0, "PBEsol": 2.89, "RPBE": 2.74}}, "segregation_energy_eV_negative_if_bound": {"r²SCAN": -7.41, "PBEsol": -7.46, "RPBE": -6.89}, "easiest_top_over_the_lowest_state_in_the_perfect_crystal_eV": {"r²SCAN": -6.58, "PBEsol": -6.78, "RPBE": -6.23}, "easiest_direction_less_the_perfect_crystal_eV": {"r²SCAN": -0.38, "PBEsol": -0.59, "RPBE": -0.42}, "agreement": "The methods agree on the sign. In r²SCAN, PBEsol and RPBE the migration barrier is lower along the boundary. They span 0.21 eV, or 36% of the largest.", "with_the_segregation_energy_counted": {"about": "That difference plus the segregation energy is the change in the activation energy of the flux that this defect carries, while it's dilute and in equilibrium with the perfect crystal. A strongly bound one soon fills its sites, and then gains less. Another defect may carry more.", "easiest_direction_less_the_perfect_crystal_eV": {"r²SCAN": -7.79, "PBEsol": -8.05, "RPBE": -7.31}, "agreement": "The methods agree on the sign. In r²SCAN, PBEsol and RPBE that flux has a lower activation energy along the boundary. They span 0.74 eV, or 9% of the largest."}, "log10_rates": {"about": "The common logarithm of (kT/h) exp(−E/kT), per second, with that migration barrier as E. The prefactor is assumed, and entropies and correlation are left out, so it may be off by a few powers of ten. It's for a defect that is already there.", "at_100_C": {"easiest direction": {"r²SCAN": 1.7, "PBEsol": 3.7, "RPBE": 4.0, "spread": 2.3}, "perfect crystal": {"r²SCAN": -3.5, "PBEsol": -4.3, "RPBE": -1.7, "spread": 2.6}}, "at_400_C": {"easiest direction": {"r²SCAN": 6.9, "PBEsol": 8.1, "RPBE": 8.2, "spread": 1.3}, "perfect crystal": {"r²SCAN": 4.1, "PBEsol": 3.6, "RPBE": 5.1, "spread": 1.5}}}}, "structures": {"of": "Cu as an interstitial, at the boundary, relaxed in r²SCAN", "cell_A": [[7.4815, -4.9627, 0.0], [7.4815, 4.9627, 0.0], [0.0, 0.0, 27.5795]], "boundary_at_z_A": 13.79, "symbols": "N Ti N Ti N Ti N Ti N Ti N Ti N Ti N Ti N Ti N Ti N Ti N Ti N Ti N Ti N Ti N Ti N Ti N Ti N Ti N Ti N Ti N Ti N Ti N Ti N Ti N Ti N Ti N Ti N Ti N Ti N Ti N Ti N Ti N Ti N Ti N Ti N Ti N Ti N Ti N Ti N Ti N Ti N Ti N Ti N Ti N Ti N Ti N Ti N Ti N Ti N Ti N Ti N Ti N Ti N Ti N Ti N Ti N Ti N Ti N Ti N Ti N Ti N Ti N Ti N Ti N Ti N Ti N Ti N Ti N Ti N Ti N Ti N Ti N Ti N Ti N Ti N Ti N Ti N Ti N Ti N Ti N Ti N Ti N Ti N Ti N Ti N Ti N Ti N Ti N Ti N Ti N Ti N Ti N Ti N Ti N Ti N Ti N Ti N Ti N Ti Cu", "lowest_form_A": [[0.75, 2.04, 0.84], [2.24, 3.29, 1.51], [2.24, 3.51, 26.06], [0.75, 2.26, 26.55], [3.74, 2.04, 0.84], [5.24, 3.29, 1.51], [5.24, 3.51, 26.06], [3.74, 2.26, 26.55], [6.73, 2.04, 0.84], [8.23, 3.29, 1.51], [8.23, 3.51, 26.06], [6.73, 2.26, 26.55], [9.73, 2.04, 0.84], [11.22, 3.29, 1.51], [11.22, 3.51, 26.06], [9.73, 2.26, 26.55], [12.72, 2.04, 0.84], [14.22, 3.29, 1.51], [14.22, 3.51, 26.06], [12.72, 2.26, 26.55], [3.74, 4.63, 2.02], [0.75, 0.98, 2.56], [2.24, 2.39, 3.27], [3.74, 3.75, 3.97], [0.75, 0.13, 4.55], [2.24, 1.49, 5.16], [3.74, 2.82, 5.85], [2.25, 4.19, 6.46], [2.24, 0.58, 7.1], [0.75, 1.94, 7.75], [2.24, 3.3, 8.36], [3.74, 4.62, 9.03], [0.75, 1.03, 9.66], [2.25, 2.44, 10.27], [3.74, 3.75, 10.95], [0.75, 0.2, 11.49], [2.26, 1.44, 12.26], [3.73, 2.72, 12.75], [3.74, 2.9, 14.64], [2.24, 1.67, 15.31], [0.75, 0.32, 15.83], [3.75, 3.98, 16.37], [2.25, 2.56, 17.08], [0.75, 1.2, 17.78], [3.74, 4.82, 18.36], [2.25, 3.47, 18.98], [0.75, 2.13, 19.66], [2.24, 0.76, 20.26], [2.25, 4.38, 20.91], [3.74, 3.02, 21.56], [2.24, 1.66, 22.17], [0.75, 0.34, 22.84], [3.74, 3.93, 23.47], [2.25, 2.52, 24.08], [0.75, 1.21, 24.76], [3.74, 4.77, 25.3], [6.73, 4.62, 2.02], [3.74, 0.98, 2.56], [5.24, 2.39, 3.27], [6.73, 3.75, 3.97], [3.74, 0.13, 4.55], [5.24, 1.49, 5.16], [6.73, 2.83, 5.85], [5.24, 4.19, 6.46], [5.24, 0.58, 7.1], [3.74, 1.94, 7.74], [5.24, 3.3, 8.36], [6.74, 4.62, 9.03], [3.74, 1.03, 9.66], [5.25, 2.44, 10.27], [6.73, 3.76, 10.96], [3.75, 0.2, 11.49], [5.22, 1.49, 12.22], [6.73, 2.7, 12.76], [6.73, 2.9, 14.64], [5.21, 1.68, 15.29], [3.74, 0.32, 15.83], [6.74, 3.96, 16.36], [5.24, 2.56, 17.06], [3.73, 1.21, 17.77], [6.73, 4.82, 18.36], [5.24, 3.47, 18.97], [3.74, 2.13, 19.66], [5.24, 0.77, 20.26], [5.24, 4.38, 20.9], [6.74, 3.02, 21.55], [5.24, 1.66, 22.17], [3.74, 0.34, 22.84], [6.73, 3.93, 23.47], [5.24, 2.52, 24.08], [3.74, 1.21, 24.76], [6.73, 4.77, 25.3], [9.73, 4.63, 2.02], [6.73, 0.98, 2.56], [8.23, 2.39, 3.27], [9.73, 3.75, 3.97], [6.73, 0.13, 4.55], [8.23, 1.49, 5.16], [9.73, 2.82, 5.85], [8.23, 4.19, 6.46], [8.23, 0.58, 7.1], [6.73, 1.94, 7.74], [8.23, 3.3, 8.36], [9.73, 4.62, 9.03], [6.74, 1.04, 9.65], [8.22, 2.44, 10.27], [9.73, 3.75, 10.95], [6.73, 0.16, 11.56], [8.25, 1.49, 12.22], [9.74, 2.72, 12.75], [9.73, 2.9, 14.64], [8.25, 1.68, 15.29], [6.73, 0.32, 15.86], [9.72, 3.98, 16.37], [8.23, 2.56, 17.06], [6.73, 1.2, 17.77], [9.73, 4.82, 18.36], [8.23, 3.47, 18.97], [6.73, 2.13, 19.65], [8.23, 0.77, 20.26], [8.23, 4.38, 20.9], [9.73, 3.02, 21.56], [8.23, 1.66, 22.17], [6.73, 0.34, 22.84], [9.73, 3.93, 23.47], [8.23, 2.52, 24.08], [6.73, 1.21, 24.76], [9.73, 4.77, 25.3], [12.72, 4.63, 2.02], [9.72, 0.98, 2.56], [11.22, 2.39, 3.27], [12.72, 3.75, 3.97], [9.73, 0.13, 4.55], [11.22, 1.49, 5.16], [12.72, 2.82, 5.85], [11.22, 4.19, 6.46], [11.22, 0.58, 7.1], [9.73, 1.94, 7.74], [11.22, 3.3, 8.36], [12.73, 4.63, 9.03], [9.73, 1.03, 9.66], [11.22, 2.44, 10.27], [12.72, 3.76, 10.94], [9.72, 0.2, 11.49], [11.21, 1.44, 12.26], [12.73, 2.72, 12.74], [12.73, 2.91, 14.64], [11.22, 1.67, 15.31], [9.73, 0.32, 15.83], [12.68, 3.96, 16.42], [11.22, 2.56, 17.08], [9.73, 1.21, 17.77], [12.72, 4.82, 18.36], [11.22, 3.47, 18.98], [9.72, 2.13, 19.66], [11.22, 0.76, 20.26], [11.22, 4.38, 20.91], [12.72, 3.02, 21.55], [11.22, 1.66, 22.17], [9.72, 0.34, 22.84], [12.72, 3.93, 23.47], [11.22, 2.52, 24.08], [9.72, 1.21, 24.76], [12.72, 4.77, 25.3], [15.71, 4.63, 2.02], [12.72, 0.98, 2.56], [14.22, 2.39, 3.27], [15.71, 3.75, 3.97], [12.72, 0.13, 4.55], [14.22, 1.49, 5.16], [15.71, 2.82, 5.85], [14.22, 4.19, 6.46], [14.22, 0.58, 7.1], [12.72, 1.94, 7.75], [14.22, 3.3, 8.36], [15.7, 4.63, 9.03], [12.72, 1.03, 9.66], [14.22, 2.44, 10.27], [15.71, 3.76, 10.94], [12.72, 0.2, 11.49], [14.22, 1.45, 12.24], [15.7, 2.72, 12.74], [15.7, 2.91, 14.64], [14.22, 1.64, 15.34], [12.72, 0.32, 15.83], [15.76, 3.96, 16.42], [14.22, 2.56, 17.08], [12.72, 1.2, 17.78], [15.72, 4.82, 18.36], [14.22, 3.46, 18.98], [12.72, 2.13, 19.66], [14.22, 0.77, 20.27], [14.22, 4.38, 20.91], [15.71, 3.02, 21.55], [14.22, 1.66, 22.17], [12.72, 0.34, 22.84], [15.71, 3.93, 23.47], [14.22, 2.52, 24.08], [12.72, 1.21, 24.76], [15.71, 4.77, 25.3], [6.73, -0.59, 14.14]], "top_of_the_easiest_route_A": [[0.75, 2.04, 0.84], [2.24, 3.29, 1.51], [2.24, 3.51, 26.06], [0.75, 2.26, 26.55], [3.74, 2.04, 0.84], [5.24, 3.29, 1.51], [5.24, 3.51, 26.06], [3.74, 2.26, 26.55], [6.73, 2.04, 0.84], [8.23, 3.29, 1.51], [8.23, 3.51, 26.06], [6.73, 2.26, 26.55], [9.73, 2.04, 0.84], [11.22, 3.29, 1.51], [11.22, 3.51, 26.06], [9.73, 2.26, 26.55], [12.72, 2.04, 0.84], [14.22, 3.29, 1.51], [14.22, 3.51, 26.06], [12.72, 2.26, 26.55], [3.74, 4.62, 2.02], [0.75, 0.97, 2.56], [2.24, 2.37, 3.27], [3.74, 3.72, 3.97], [0.74, 0.11, 4.55], [2.24, 1.46, 5.16], [3.74, 2.79, 5.85], [2.24, 4.15, 6.46], [2.24, 0.54, 7.1], [0.74, 1.88, 7.75], [2.24, 3.24, 8.36], [3.73, 4.57, 9.04], [0.74, 0.97, 9.66], [2.24, 2.37, 10.26], [3.73, 3.69, 10.96], [0.74, 0.12, 11.48], [2.26, 1.37, 12.26], [3.73, 2.66, 12.75], [3.74, 2.96, 14.62], [2.25, 1.74, 15.3], [0.76, 0.4, 15.81], [3.75, 4.04, 16.36], [2.25, 2.63, 17.06], [0.76, 1.27, 17.76], [3.75, 4.88, 18.35], [2.25, 3.52, 18.96], [0.75, 2.18, 19.65], [2.25, 0.81, 20.26], [2.25, 4.42, 20.9], [3.75, 3.06, 21.55], [2.25, 1.7, 22.16], [0.75, 0.37, 22.83], [3.74, 3.95, 23.47], [2.25, 2.54, 24.07], [0.75, 1.22, 24.76], [3.74, 4.78, 25.3], [6.73, 4.62, 2.03], [3.74, 0.97, 2.56], [5.24, 2.37, 3.27], [6.73, 3.72, 3.97], [3.74, 0.11, 4.55], [5.23, 1.46, 5.16], [6.73, 2.79, 5.85], [5.23, 4.15, 6.46], [5.23, 0.54, 7.09], [3.74, 1.89, 7.75], [5.23, 3.25, 8.36], [6.73, 4.56, 9.04], [3.74, 0.98, 9.66], [5.24, 2.39, 10.28], [6.72, 3.69, 10.97], [3.74, 0.14, 11.49], [5.22, 1.4, 12.25], [6.72, 2.64, 12.77], [6.74, 2.98, 14.63], [5.23, 1.74, 15.31], [3.75, 0.4, 15.81], [6.74, 4.05, 16.36], [5.24, 2.63, 17.06], [3.74, 1.27, 17.76], [6.74, 4.88, 18.35], [5.24, 3.52, 18.96], [3.75, 2.18, 19.65], [5.24, 0.81, 20.26], [5.24, 4.42, 20.9], [6.74, 3.06, 21.55], [5.24, 1.7, 22.16], [3.74, 0.37, 22.83], [6.74, 3.95, 23.47], [5.24, 2.54, 24.08], [3.74, 1.22, 24.76], [6.74, 4.78, 25.3], [9.72, 4.62, 2.03], [6.73, 0.97, 2.56], [8.23, 2.37, 3.27], [9.72, 3.72, 3.97], [6.73, 0.11, 4.55], [8.23, 1.46, 5.16], [9.72, 2.79, 5.86], [8.23, 4.15, 6.46], [8.22, 0.54, 7.1], [6.73, 1.89, 7.75], [8.22, 3.24, 8.38], [9.72, 4.56, 9.04], [6.73, 0.98, 9.65], [8.22, 2.36, 10.28], [9.72, 3.68, 10.97], [6.7, 0.11, 11.47], [8.21, 1.33, 12.38], [9.72, 2.65, 12.76], [9.74, 2.98, 14.63], [8.26, 1.82, 15.33], [6.75, 0.39, 15.78], [9.74, 4.06, 16.37], [8.24, 2.65, 17.09], [6.74, 1.26, 17.75], [9.73, 4.88, 18.35], [8.24, 3.52, 18.97], [6.74, 2.18, 19.65], [8.23, 0.82, 20.26], [8.24, 4.42, 20.9], [9.73, 3.06, 21.55], [8.23, 1.7, 22.16], [6.74, 0.37, 22.83], [9.73, 3.95, 23.47], [8.23, 2.54, 24.07], [6.74, 1.22, 24.76], [9.73, 4.78, 25.3], [12.72, 4.62, 2.02], [9.72, 0.97, 2.56], [11.22, 2.37, 3.27], [12.72, 3.72, 3.97], [9.72, 0.11, 4.55], [11.22, 1.46, 5.16], [12.71, 2.79, 5.85], [11.22, 4.15, 6.46], [11.22, 0.54, 7.1], [9.72, 1.89, 7.75], [11.22, 3.24, 8.37], [12.71, 4.57, 9.02], [9.72, 0.97, 9.67], [11.21, 2.39, 10.28], [12.71, 3.69, 10.95], [9.72, 0.12, 11.51], [11.22, 1.4, 12.27], [12.73, 2.67, 12.76], [12.72, 2.95, 14.62], [11.24, 1.73, 15.32], [9.74, 0.4, 15.83], [12.72, 4.04, 16.35], [11.23, 2.63, 17.07], [9.74, 1.26, 17.77], [12.73, 4.88, 18.34], [11.23, 3.52, 18.96], [9.73, 2.18, 19.65], [11.23, 0.81, 20.26], [11.23, 4.42, 20.9], [12.72, 3.06, 21.55], [11.23, 1.7, 22.16], [9.73, 0.37, 22.83], [12.72, 3.95, 23.47], [11.22, 2.54, 24.08], [9.73, 1.22, 24.76], [12.72, 4.78, 25.3], [15.71, 4.62, 2.02], [12.72, 0.97, 2.56], [14.21, 2.37, 3.27], [15.71, 3.72, 3.97], [12.72, 0.11, 4.55], [14.21, 1.46, 5.16], [15.71, 2.79, 5.85], [14.21, 4.15, 6.45], [14.21, 0.54, 7.1], [12.71, 1.89, 7.75], [14.21, 3.24, 8.36], [15.71, 4.56, 9.03], [12.71, 0.97, 9.67], [14.2, 2.37, 10.26], [15.7, 3.67, 10.91], [12.71, 0.14, 11.5], [14.2, 1.38, 12.26], [15.71, 2.61, 12.69], [15.7, 3.02, 14.59], [14.22, 1.73, 15.31], [12.72, 0.39, 15.82], [15.73, 4.04, 16.39], [14.22, 2.63, 17.06], [12.73, 1.26, 17.77], [15.72, 4.88, 18.36], [14.22, 3.52, 18.96], [12.72, 2.18, 19.65], [14.22, 0.81, 20.26], [14.22, 4.42, 20.9], [15.72, 3.06, 21.54], [14.22, 1.7, 22.16], [12.72, 0.37, 22.83], [15.71, 3.95, 23.47], [14.22, 2.54, 24.07], [12.72, 1.22, 24.76], [15.71, 4.78, 25.3], [7.92, -0.15, 13.78]]}, "notes_on_the_results": {"doubts": ["For Cu as an interstitial, at the boundary: its route along [33-2] passes a form with an atom on another element's site, and such routes weren't sought systematically."]}, "run_times": ["search for forms and paths on the learned potential PET-MAD (201 atoms): 3,449 s on 16 vCPUs (AMD EPYC).", "r²SCAN relaxations of forms, paths and saddles in the DFT code, 6 runs (201 atoms): 33 to 93 s each on one H100.", "force constants on the learned potential PET-MAD, from which DFT's optimiser starts, 5 runs (201 atoms): 55 to 133 s each on 8 vCPUs (AMD EPYC, Intel Xeon).", "search for forms and paths on the learned potential PET-MAD, 8 runs (129 to 201 atoms): 2 to 725 s each on 8 vCPUs (AMD EPYC, Intel Xeon).", "r²SCAN single point, with a search for lower electronic states, in the DFT code, 13 runs (129 to 433 atoms): 32 to 142 s each on one H100.", "PBEsol stresses of the perfect crystal, for its lattice, in the DFT code (2 atoms): 5 s on 16 vCPUs (AMD EPYC).", "PBEsol single point, with a search for lower electronic states, in the DFT code, 4 runs (200 to 201 atoms): 31 to 34 s each on one H100.", "RPBE stresses of the perfect crystal, for its lattice, in the DFT code (2 atoms): 5 s on 16 vCPUs (AMD EPYC).", "RPBE single point, with a search for lower electronic states, in the DFT code, 3 runs (200 to 201 atoms): 35 to 36 s each on one H100.", "RPBE single point, with a search for lower electronic states, in the DFT code, 2 runs (128 to 201 atoms): 141 to 1,064 s each on 16 vCPUs (AMD EPYC, AMD EPYC 9755).", "r²SCAN relaxations of forms, paths and saddles in the DFT code, 2 runs (129 atoms): 523 to 779 s each on 8 vCPUs (AMD EPYC, Intel Xeon).", "r²SCAN single point, with a search for lower electronic states, in the DFT code, 2 runs (129 atoms): 34 to 37 s each on one H200.", "PBEsol single point, with a search for lower electronic states, in the DFT code, 2 runs (129 atoms): 22 to 23 s each on one H200.", "RPBE single point, with a search for lower electronic states, in the DFT code, 2 runs (129 atoms): 18 to 24 s each on one H200.", "r²SCAN single point, with a search for lower electronic states, in the DFT code (128 atoms): 316 s on 16 vCPUs (AMD EPYC).", "PBEsol single point, with a search for lower electronic states, in the DFT code (128 atoms): 151 s on 16 vCPUs (AMD EPYC).", "r²SCAN relaxation (129 atoms): 110 s on 8 vCPUs (AMD EPYC).", "r²SCAN relaxation (433 atoms): 33 s on one H100."]}